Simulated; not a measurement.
{"formula": "Y5Mn2Bi", "space_group": "I4/mcm", "property": "magnetic ground state among collinear orders", "method": {"name": "r²SCAN", "program": "dft", "known_error": "On metals of V to Ni other than oxides and halides in our tests, it told rightly whether a magnet has a net moment or is an antiferromagnet in 82 of 96, made strong magnets' net moments 14% too large on average, and gave moments to 13 of 22 that have no magnetic order. Its competing phases and elements may have used any of our builds. Put on one zero, their energies agreed within 0.13 meV per atom in nine of ten, but about one magnetic run in fifty ended in another state."}, "notes": ["The moments are spins alone, and a site's is that within a sphere whose radius is about 0.4 of its atom's shortest bond.", "A label such as Y1 counts that element's sites, in the structure's order.", "The values with spin–orbit coupling rest on a further run, with no atom moved and the spins started along c. All the others leave it out.", "Plain r²SCAN's moments in the antiferromagnetic metals that we tested were about right where the measured ones are large, but 1 to 2 μB too high where those are about 2 μB or less. Plain r²SCAN also gives moments, small or large, to many metals that have no magnetic order."], "caution": "Some of these results are doubtful; see the notes after them.", "values": {"magnetic_order": "antiferromagnetic", "kind_of_order_is_decided_in_this_method": false, "net_moment_μB_per_formula_unit": 0.0, "site_moments_μB": {"Y1": [0.49, -0.49], "Y2": [0.24, -0.24], "Mn": [3.85, -3.85]}, "with_spin_orbit": {"sizes_of_spin_moments_μB": {"Y": {"from": 0.25, "to": 0.49}, "Mn": 3.84}}, "without_it_on_the_same_k_points": {"sizes_of_spin_moments_μB": {"Y": {"from": 0.25, "to": 0.49}, "Mn": 3.84}}, "list_of_orders": [{"order": "parallel spins", "energy_meV_per_magnetic_atom": 0}, {"order": "the ground state's order (spins opposed in none of the Mn–Mn pairs at 2.81 Å, none at 4.43 Å, none at 6.27 Å and all at 7.24 Å)", "energy_meV_per_magnetic_atom": 14.9}, {"order": "spins opposed in all of the Mn–Mn pairs at 2.81 Å, half at 4.43 Å, none at 6.27 Å and half at 7.24 Å", "energy_meV_per_magnetic_atom": 144}, {"order": "spins opposed in half of the Mn–Mn pairs at 2.81 Å, half at 4.43 Å, half at 6.27 Å and half at 7.24 Å", "energy_meV_per_magnetic_atom": 152}]}, "structure": {"cell": {"a": 8.034, "c": 13.455}, "sites": [["Y", "4c", 0, 0, 0], ["Y", "16l", 0.1582, 0.6582, 0.1447], ["Mn", "8h", 0.3721, 0.8721, 0], ["Bi", "4a", 0, 0, 0.25]], "relaxed_in": "r²SCAN", "starting_structure": "a guess, made by putting other elements into another crystal's structure, and relaxing or resizing it with learned potentials"}, "ground_state": {"method": "r²SCAN", "program": "dft", "energy_above_hull_meV_per_atom": 67}, "notes_on_the_results": {"notes": ["By their coarse meshes of k-points, the list's energies can be several meV off.", "The magnetic order is undecided, since the lowest states are too close to rank with confidence. One of them has a net moment of 3.7 μB per formula unit, and the values are for another. Spins are parallel out to 6.32 Å, and opposed in all of the Mn–Mn pairs at 7.03 Å and in 1/3 at 7.28 Å. The spins form alternating (001) layers, 6.7 Å apart.", "This is the lowest state found from ten collinear starts. The list's distances and energies, per Mn, are from rougher runs with fewer k-points, on the structure relaxed from parallel spins. With the two compared states relaxed and with the full k-points, this state lies 1.6 meV per Mn below parallel spins. The list leaves out further states, from +169 up.", "This order ends lower than in the list, after a relaxation that strains the crystal by up to 3.4%."]}}